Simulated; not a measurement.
{"material": "F-43m CdTe(110) on P2₁/c LaVO₄(001)", "family": "junctions of semiconductors and insulators", "design": {"substrate": "LaVO4", "film": "CdTe", "fit": 1}, "method": "One abrupt interface between two stoichiometric slabs in vacuum, at 0 K, with the film strained to the substrate. Indices are on the axes of each space group's standard setting. Each crystal was relaxed beforehand in r²SCAN+rVV10 in VASP. The learned potential PET-MAD ranked its faces and endings, and with D3 chose the arrangement, and but for magnetic metals and some other magnets set the film's thinning and inner displacements and each slab's far face, which DFT holds as they are. r²SCAN+rVV10 in our DFT code (PAW, 480 eV, dipole correction) relaxed up to 6 Å on each side of the interface, and the same atoms of each slab alone, for up to three pairs of endings. The values are those of the pair with the highest work of separation less the cost of its two cuts, which is the potential's less what the bare slabs gain in DFT. Band edges are those of the unstrained bulk crystals in HSE06, plus any spin–orbit shift from r²SCAN in VASP, lined up by the atoms' potentials in each slab's middle, and followed to the interface along any field there.", "check_against_measurements": {"summary": "The valence offsets were compared with published measurements on 103 pairs, whatever face was measured, and the conduction offsets on 40, many of them derived from measured gaps. They were 0.91 and 0.93 eV off (root mean square). Half of the valence offsets were within 0.38 eV, but 19 missed by over 1 eV, and the worst by 3.9 eV. Sorted afterwards, those with a face that is said to be made neutral by a partly filled plane, or with a warning of a field, did no better than predicting no change, and those with a gap of over 6 eV were about 1.2 eV off. The work and the dipole are unchecked. About a fifth of the library was added after this comparison: most of its magnets, ordered alloys and semimetals, every crystal of over 24 atoms, and those with Pr, Nd or a noble gas.", "properties": {"valence offset": {"bar": "missed, with a mean error in a change of 0.92 eV, against a bar of 0.35 and 1.76 for predicting no change", "least_change_taken_as_resolved": "0.95 eV"}, "conduction offset": {"bar": "missed, with a mean error in a change of 0.70 eV, against a bar of 0.35 and 1.42 for predicting no change", "least_change_taken_as_resolved": "0.95 eV"}}}, "known_limit": "Our DFT code often warns that a k-mesh, which is shifted off Γ, lacks the crystal's symmetry. For 107 bulk crystals with that warning, the HSE06 gaps were within 0.1 eV of VASP's. Its effect on the slabs is untested.", "warnings": ["Nothing tests how far the two crystals would react in time, or whether this interface could be grown. Other faces, endings or oxygen contents can give very different values."], "substrate": {"formula": "LaVO4", "space_group": "P2_1/c", "lattice_lengths_A": [6.707, 7.258, 8.361], "face": "(001)", "cells_in_the_ending": 1, "outer_planes_before_relaxing": "O, O₂ at 0.7 Å, LaV at 1.3 Å, LaO₂ at 1.6 Å", "on_the_relaxed_bare_face": "each element's outermost atom lies at a depth of 0.0 Å for O, 1.0 Å for V and 1.4 Å for La", "hse06_gap_eV": 5.12, "r2scan_rvv10_gap_without_spin_orbit_coupling_eV": 3.9, "spin_orbit_coupling_included": true, "bare_ionisation_energy_eV": 8.5, "bare_electron_affinity_eV": 3.38}, "film": {"formula": "CdTe", "space_group": "F-43m", "lattice_lengths_A": [6.527, 6.527, 6.527], "face": "(110)", "cells_in_the_ending": 1, "outer_planes_before_relaxing": "CdTe, CdTe at 2.3 Å", "on_the_relaxed_bare_face": "each element's outermost atom lies at a depth of 0.0 Å for Te and 0.7 Å for Cd", "note": "The lattice lengths are the unstrained crystal's, and the bare levels the strained film's.", "hse06_gap_eV": 1.29, "r2scan_rvv10_gap_without_spin_orbit_coupling_eV": 1.17, "spin_orbit_coupling_included": true, "bare_ionisation_energy_eV": 5.48, "bare_electron_affinity_eV": 4.19}, "fit": "3 cells of CdTe(110) on 2 of LaVO₄(001), with [001] along [100], in 97.4 Å² and 204 atoms; the film is strained by +4.8% and +2.8% in the plane and −2.9% along its normal", "values": {"valence_offset_eV": 3.19, "conduction_offset_eV": -0.63, "work_of_separation_J_per_m2": 0.51, "shortest_distance_across_A": 2.31, "interface_dipole_eV": 0.18, "alignment": "straddling (type I), with the lower conduction edge in CdTe and the higher valence edge in CdTe"}, "standard_errors": {}, "definitions": {"valence_offset_eV": "The film's valence edge less the substrate's.", "conduction_offset_eV": "The film's conduction edge less the substrate's.", "work_of_separation_J_per_m2": "The energy to part the interface into two relaxed slabs, with the film still strained.", "shortest_distance_across_A": "The shortest distance between an atom of the substrate and one of the film.", "interface_dipole_eV": "How far joining raises the film's levels against the substrate's, from where a common vacuum level puts them."}, "search": ["the learned potential PET-MAD, with D3's dispersion, relaxed 32 placings, and has a work of separation of 0.53 J/m² for this one", "LaVO₄ ends, before relaxing and in one cell of its face, in O, O₂ at 0.7 Å, LaV at 1.3 Å, LaO₂ at 1.6 Å", "CdTe ends, before relaxing and in one cell of its face, in CdTe, CdTe at 2.3 Å"], "other_endings": [], "bonding": "shortest distance across 2.31 Å (Cd–O, the film's atom first); contacts within 1.17 times their covalent radii and 0.7 Å of both atoms' shortest: Cd–O 3.1 per nm² at 2.31–2.40 Å, Te–La 3.1 per nm² at 3.37–3.67 Å", "structure": {"cell_A": [[6.707, 0.0, 0.0], [0.0, 14.516, 0.0], [0.0, 0.0, 56.0]], "symbols": "O O O V La O O La V O O O O O O V La O O La V O O O O O O V La O O La V O O O O O O V La O O La V O O O O O O V La O O La V O O O O O O V La O O La V O O O O O O V La O O La V O O O O O O V La O O La V O O O O O O V La O O La V O O O O O O V La O O La V O O O O O O V La O O La V O O O O O O V La O O La V O O O Cd Te Cd Te Cd Te Cd Te Cd Te Cd Te Cd Te Cd Te Cd Te Cd Te Cd Te Cd Te Cd Te Cd Te Cd Te Cd Te Cd Te Cd Te Cd Te Cd Te Cd Te Cd Te Cd Te Cd Te Cd Te Cd Te Cd Te Cd Te Cd Te Cd Te", "substrate_atoms": 144, "positions_from_the_learned_potential_A": [[3.8, 4.62, 7.06], [1.44, 6.18, 7.73], [3.35, 1.46, 7.65], [2.48, 4.87, 8.09], [5.76, 4.83, 8.47], [5.64, 7.22, 8.51], [1.3, 3.58, 8.28], [1.19, 1.17, 8.82], [4.46, 1.19, 8.85], [3.42, 5.19, 9.51], [5.48, 2.53, 9.25], [3.44, 0.88, 10.19], [1.07, 6.58, 10.47], [5.73, 4.8, 11.0], [0.88, 2.12, 11.05], [6.68, 6.09, 11.65], [3.28, 6.14, 11.74], [3.14, 3.65, 11.98], [5.53, 0.03, 12.06], [5.34, 2.5, 12.14], [1.96, 2.45, 12.33], [1.05, 5.65, 12.87], [2.9, 1.13, 12.89], [0.87, 2.86, 13.55], [5.29, 4.4, 13.77], [3.26, 6.13, 14.43], [5.11, 1.61, 14.46], [4.22, 4.83, 15.01], [0.83, 4.77, 15.18], [0.66, 7.24, 15.32], [3.06, 3.61, 15.4], [2.89, 1.14, 15.54], [6.21, 1.2, 15.7], [5.31, 5.23, 16.26], [0.45, 2.5, 16.28], [5.13, 0.77, 16.94], [2.85, 6.49, 17.16], [0.82, 4.76, 17.82], [2.66, 2.02, 17.85], [1.77, 6.06, 18.4], [5.09, 6.12, 18.56], [4.92, 3.65, 18.71], [0.61, 0.02, 18.79], [0.44, 2.49, 18.93], [3.76, 2.43, 19.09], [2.86, 5.65, 19.65], [4.71, 1.13, 19.67], [2.68, 2.86, 20.33], [0.4, 4.4, 20.55], [5.08, 6.13, 21.21], [0.22, 1.61, 21.24], [6.02, 4.82, 21.78], [2.63, 4.76, 21.93], [2.46, 7.24, 22.09], [4.85, 3.61, 22.15], [4.7, 1.1, 22.33], [1.3, 1.18, 22.46], [0.39, 5.2, 23.05], [2.19, 2.52, 23.1], [0.19, 0.68, 23.62], [4.55, 6.37, 24.02], [2.47, 4.76, 24.9], [4.5, 2.01, 24.58], [3.45, 6.11, 25.3], [0.04, 6.12, 25.32], [6.49, 3.72, 25.65], [2.42, 0.13, 25.39], [2.11, 2.45, 25.62], [5.48, 2.34, 25.94], [4.45, 5.92, 26.65], [6.65, 1.16, 26.28], [4.22, 2.47, 27.1], [3.8, 11.88, 7.06], [1.44, 13.43, 7.73], [3.35, 8.71, 7.65], [2.48, 12.13, 8.09], [5.76, 12.09, 8.47], [5.64, 14.48, 8.51], [1.3, 10.84, 8.28], [1.19, 8.42, 8.82], [4.46, 8.44, 8.85], [3.42, 12.44, 9.51], [5.48, 9.79, 9.25], [3.44, 8.13, 10.19], [1.07, 13.84, 10.47], [5.73, 12.05, 11.0], [0.88, 9.37, 11.05], [6.68, 13.35, 11.65], [3.28, 13.39, 11.74], [3.14, 10.91, 11.98], [5.53, 7.29, 12.06], [5.34, 9.76, 12.14], [1.96, 9.71, 12.33], [1.05, 12.91, 12.87], [2.9, 8.39, 12.89], [0.87, 10.12, 13.55], [5.29, 11.66, 13.77], [3.26, 13.39, 14.43], [5.11, 8.86, 14.46], [4.22, 12.09, 15.01], [0.83, 12.02, 15.18], [0.66, 14.5, 15.32], [3.06, 10.87, 15.4], [2.89, 8.39, 15.54], [6.21, 8.46, 15.7], [5.31, 12.49, 16.26], [0.45, 9.76, 16.28], [5.13, 8.03, 16.94], [2.85, 13.74, 17.16], [0.82, 12.02, 17.82], [2.66, 9.28, 17.85], [1.77, 13.32, 18.4], [5.09, 13.38, 18.56], [4.92, 10.91, 18.71], [0.61, 7.28, 18.79], [0.44, 9.75, 18.93], [3.76, 9.69, 19.09], [2.86, 12.91, 19.65], [4.71, 8.39, 19.67], [2.68, 10.12, 20.33], [0.4, 11.66, 20.55], [5.08, 13.39, 21.21], [0.22, 8.86, 21.24], [6.04, 12.08, 21.79], [2.67, 12.05, 21.94], [2.46, 0.0, 22.04], [4.88, 10.86, 22.15], [4.69, 8.39, 22.33], [1.28, 8.45, 22.47], [0.45, 12.44, 23.03], [2.19, 9.77, 23.09], [0.16, 7.97, 23.65], [4.56, 13.53, 23.84], [2.52, 12.02, 24.98], [4.42, 9.32, 24.59], [3.58, 13.37, 25.23], [0.19, 13.37, 25.31], [6.66, 10.9, 25.61], [2.26, 7.32, 25.51], [2.14, 9.74, 25.64], [5.44, 9.7, 25.91], [4.72, 13.24, 26.44], [6.34, 8.33, 26.35], [4.22, 10.2, 27.01], [6.4, 8.65, 48.19], [5.18, 6.23, 48.94], [3.56, 6.22, 46.64], [1.98, 8.64, 46.56], [0.18, 8.63, 44.33], [5.3, 6.21, 44.33], [3.53, 6.21, 42.09], [1.94, 8.63, 42.09], [0.18, 8.63, 39.85], [5.3, 6.21, 39.85], [3.53, 6.21, 37.61], [1.94, 8.63, 37.61], [0.18, 8.63, 35.37], [5.3, 6.21, 35.37], [3.53, 6.21, 33.13], [1.94, 8.63, 33.13], [0.16, 8.61, 30.9], [5.29, 6.21, 30.89], [3.45, 6.18, 28.77], [1.99, 8.63, 28.8], [6.4, 13.49, 48.19], [5.18, 11.07, 48.94], [3.56, 11.06, 46.64], [1.98, 13.48, 46.56], [0.18, 13.47, 44.33], [5.3, 11.05, 44.33], [3.53, 11.05, 42.09], [1.94, 13.47, 42.09], [0.18, 13.47, 39.85], [5.3, 11.05, 39.85], [3.53, 11.05, 37.61], [1.94, 13.47, 37.61], [0.18, 13.47, 35.37], [5.3, 11.05, 35.37], [3.53, 11.05, 33.13], [1.94, 13.47, 33.13], [0.26, 13.47, 30.82], [5.39, 11.08, 30.95], [3.46, 11.1, 28.96], [1.92, 13.46, 28.55], [6.4, 3.81, 48.19], [5.18, 1.39, 48.94], [3.56, 1.39, 46.64], [1.98, 3.8, 46.56], [0.18, 3.79, 44.33], [5.3, 1.37, 44.33], [3.53, 1.37, 42.09], [1.94, 3.79, 42.09], [0.18, 3.79, 39.85], [5.3, 1.37, 39.85], [3.53, 1.37, 37.61], [1.94, 3.79, 37.61], [0.18, 3.79, 35.37], [5.3, 1.37, 35.37], [3.53, 1.37, 33.13], [1.94, 3.79, 33.13], [0.12, 3.81, 30.92], [5.33, 1.35, 30.91], [3.33, 1.44, 28.96], [1.79, 3.88, 28.66]], "relaxed_positions_A": [[3.8, 4.62, 7.06], [1.44, 6.18, 7.73], [3.35, 1.46, 7.65], [2.48, 4.87, 8.09], [5.76, 4.83, 8.47], [5.64, 7.22, 8.51], [1.3, 3.58, 8.28], [1.19, 1.17, 8.82], [4.46, 1.19, 8.85], [3.42, 5.19, 9.51], [5.48, 2.53, 9.25], [3.44, 0.88, 10.19], [1.07, 6.58, 10.47], [5.73, 4.8, 11.0], [0.88, 2.12, 11.05], [6.68, 6.09, 11.65], [3.28, 6.14, 11.74], [3.14, 3.65, 11.98], [5.53, 0.03, 12.06], [5.34, 2.5, 12.14], [1.96, 2.45, 12.33], [1.05, 5.65, 12.87], [2.9, 1.13, 12.89], [0.87, 2.86, 13.55], [5.29, 4.4, 13.77], [3.26, 6.13, 14.43], [5.11, 1.61, 14.46], [4.22, 4.83, 15.01], [0.83, 4.77, 15.18], [0.66, 7.24, 15.32], [3.06, 3.61, 15.4], [2.89, 1.14, 15.54], [6.21, 1.2, 15.7], [5.31, 5.23, 16.26], [0.45, 2.5, 16.28], [5.13, 0.77, 16.94], [2.85, 6.49, 17.16], [0.82, 4.76, 17.82], [2.66, 2.02, 17.85], [1.77, 6.06, 18.4], [5.09, 6.12, 18.56], [4.92, 3.65, 18.71], [0.61, 0.02, 18.79], [0.44, 2.49, 18.93], [3.76, 2.43, 19.09], [2.86, 5.65, 19.65], [4.71, 1.13, 19.67], [2.68, 2.86, 20.33], [0.4, 4.4, 20.55], [5.08, 6.13, 21.21], [0.22, 1.61, 21.24], [6.02, 4.82, 21.79], [2.64, 4.77, 21.96], [2.46, 7.25, 22.1], [4.86, 3.61, 22.15], [4.71, 1.1, 22.34], [1.3, 1.19, 22.46], [0.4, 5.21, 23.05], [2.18, 2.52, 23.09], [0.19, 0.67, 23.62], [4.57, 6.37, 24.01], [2.5, 4.74, 24.89], [4.51, 1.99, 24.58], [3.47, 6.09, 25.29], [0.04, 6.11, 25.35], [6.5, 3.71, 25.63], [2.43, 0.11, 25.36], [2.12, 2.45, 25.63], [5.48, 2.34, 25.94], [4.47, 5.9, 26.64], [6.65, 1.14, 26.29], [4.23, 2.48, 27.1], [3.8, 11.88, 7.06], [1.44, 13.43, 7.73], [3.35, 8.71, 7.65], [2.48, 12.13, 8.09], [5.76, 12.09, 8.47], [5.64, 14.48, 8.51], [1.3, 10.84, 8.28], [1.19, 8.42, 8.82], [4.46, 8.44, 8.85], [3.42, 12.44, 9.51], [5.48, 9.79, 9.25], [3.44, 8.13, 10.19], [1.07, 13.84, 10.47], [5.73, 12.05, 11.0], [0.88, 9.37, 11.05], [6.68, 13.35, 11.65], [3.28, 13.39, 11.74], [3.14, 10.91, 11.98], [5.53, 7.29, 12.06], [5.34, 9.76, 12.14], [1.96, 9.71, 12.33], [1.05, 12.91, 12.87], [2.9, 8.39, 12.89], [0.87, 10.12, 13.55], [5.29, 11.66, 13.77], [3.26, 13.39, 14.43], [5.11, 8.86, 14.46], [4.22, 12.09, 15.01], [0.83, 12.02, 15.18], [0.66, 14.5, 15.32], [3.06, 10.87, 15.4], [2.89, 8.39, 15.54], [6.21, 8.46, 15.7], [5.31, 12.49, 16.26], [0.45, 9.76, 16.28], [5.13, 8.03, 16.94], [2.85, 13.74, 17.16], [0.82, 12.02, 17.82], [2.66, 9.28, 17.85], [1.77, 13.32, 18.4], [5.09, 13.38, 18.56], [4.92, 10.91, 18.71], [0.61, 7.28, 18.79], [0.44, 9.75, 18.93], [3.76, 9.69, 19.09], [2.86, 12.91, 19.65], [4.71, 8.39, 19.67], [2.68, 10.12, 20.33], [0.4, 11.66, 20.55], [5.08, 13.39, 21.21], [0.22, 8.86, 21.24], [6.04, 12.09, 21.79], [2.68, 12.05, 21.97], [2.47, 0.0, 22.04], [4.89, 10.86, 22.14], [4.69, 8.38, 22.35], [1.29, 8.45, 22.48], [0.46, 12.45, 23.03], [2.19, 9.78, 23.08], [0.18, 7.98, 23.67], [4.56, 13.52, 23.82], [2.54, 12.01, 24.95], [4.43, 9.31, 24.6], [3.59, 13.36, 25.22], [0.19, 13.35, 25.33], [6.67, 10.89, 25.62], [2.28, 7.31, 25.51], [2.14, 9.73, 25.65], [5.44, 9.69, 25.93], [4.73, 13.23, 26.44], [6.32, 8.32, 26.37], [4.22, 10.2, 27.02], [6.42, 8.67, 48.22], [5.19, 6.24, 48.97], [3.58, 6.24, 46.66], [1.99, 8.66, 46.59], [0.2, 8.65, 44.36], [5.32, 6.23, 44.36], [3.55, 6.23, 42.12], [1.96, 8.65, 42.12], [0.2, 8.65, 39.88], [5.32, 6.23, 39.88], [3.55, 6.23, 37.64], [1.96, 8.65, 37.64], [0.2, 8.65, 35.4], [5.32, 6.23, 35.4], [3.55, 6.23, 33.16], [1.96, 8.65, 33.16], [0.17, 8.62, 30.93], [5.32, 6.22, 30.92], [3.47, 6.17, 28.81], [2.01, 8.63, 28.83], [6.42, 13.5, 48.22], [5.19, 11.08, 48.97], [3.58, 11.08, 46.66], [1.99, 13.5, 46.59], [0.2, 13.48, 44.36], [5.32, 11.06, 44.36], [3.55, 11.07, 42.12], [1.96, 13.48, 42.12], [0.2, 13.48, 39.88], [5.32, 11.06, 39.88], [3.55, 11.07, 37.64], [1.96, 13.48, 37.64], [0.2, 13.48, 35.4], [5.32, 11.06, 35.4], [3.55, 11.07, 33.16], [1.96, 13.48, 33.16], [0.28, 13.48, 30.85], [5.41, 11.09, 30.98], [3.46, 11.1, 29.0], [1.92, 13.47, 28.56], [6.42, 3.83, 48.22], [5.19, 1.41, 48.97], [3.58, 1.4, 46.66], [1.99, 3.82, 46.59], [0.2, 3.81, 44.36], [5.32, 1.39, 44.36], [3.55, 1.39, 42.12], [1.96, 3.81, 42.12], [0.2, 3.81, 39.88], [5.32, 1.39, 39.88], [3.55, 1.39, 37.64], [1.96, 3.81, 37.64], [0.2, 3.81, 35.4], [5.32, 1.39, 35.4], [3.55, 1.39, 33.16], [1.96, 3.81, 33.16], [0.13, 3.81, 30.97], [5.34, 1.36, 30.92], [3.33, 1.47, 28.98], [1.76, 3.9, 28.68]], "largest_force_eV_per_A": 0.054}, "run_times": ["structure search with the learned potential PET-MAD and D3 (204 atoms): 438 s on 16 vCPUs (AMD EPYC).", "r²SCAN+rVV10 potentials and edges of a bulk crystal in our DFT code, 2 runs (2 to 24 atoms): 4 to 20 s each on 16 vCPUs (AMD EPYC).", "HSE06 band edges of a bulk crystal in our DFT code (24 atoms): 9 s on 60 vCPUs (AMD EPYC).", "HSE06 band edges of a bulk crystal in our DFT code (2 atoms): 9 s on 16 vCPUs (AMD EPYC).", "r²SCAN+rVV10 relaxation of a slab in our DFT code, 3 runs (60 to 204 atoms): 59 to 4,225 s each on 16 vCPUs (AMD EPYC, Intel Xeon).", "r²SCAN+rVV10 single point of a slab in our DFT code, 3 runs (60 to 204 atoms): 58 to 571 s each on 16 vCPUs (AMD EPYC)."]}